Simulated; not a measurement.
{"film": "amorphous In–Zn oxide (In:Zn = 2:1)", "defect": "one H in an oxygen vacancy", "series": "Single H atoms in oxygen vacancies in amorphous In–Zn oxide (In:Zn = 2:1), from site to site", "method": "Plane-wave PAW DFT in our DFT code, at the one k-point (¼, ¼, ¼) and at the film's own fixed lattice. r²SCAN found the structures, with the middle of a smooth cutoff at 330 eV in the searches and then at 540 eV. HSE06, DD-PBE0 and HISS are single points at those structures, at 510 eV. DD-PBE0 has 1/ε∞ = 0.246 of exact exchange, by the film's calculated ε∞, and HISS is a double range-separated hybrid. An even number of electrons was relaxed without spin, and then tested for a lower magnetic state in r²SCAN, but in the hybrids only at saddles with a narrow gap. \"HSE06, relaxed\" is no single point, but has each structure converged again in HSE06. At each charge DFT relaxed starting structures about the site, and for a full shell that stayed there a learned potential proposed more. The lowest form at the site was taken, which needn't be the lowest in the cell. Where hops were searched, it then settled, step by step, into any lower minimum that it reaches with its electrons kept, either over less than 0.2 eV or, if that minimum is no hop away, by a way no higher than its lowest hop. Values are for the settled form unless they say otherwise. Only forms with the H on metal were searched, and a hydroxyl beside trapped electrons may lie lower. Further electrons count as the defect's if a metal within 4.2 Å of the H has a good share of them, so their trap may be a new bond beside it. Some starts at −1 moved metals or an O by 1 to 3 Å to make room for one, and how fast such a form arises is unknown. The learned potential followed up only the first round of those starts, and only where that gave a new or lower form. A hop moves an O or H by over 1.5 Å to another site, or changes what an H is bonded to. It keeps any trapped electrons at every minimum and saddle on its way, and in r²SCAN has a barrier back of at least 0.15 eV. Its barrier is r²SCAN's highest saddle over the start, with no zero-point energy or correction for images. Where it has several, those within 0.1 eV of that one were tested too, and some lower ones, as where its prefactor is large. Its rate adds the waiting time over any of them that lengthens the wait by a quarter or more in some method. An untested one may still be the slowest. A rate is along that one way, and counts no time in any minimum but the start. A hop's end may fall further. A single hop may be undone, so these aren't the activation energies of diffusion. Climbing-image nudged elastic bands (NEBs) ran towards the likeliest neighbouring minima. A saddle was sought at each hump, and any that converged was relaxed down both sides, until saddles, or NEBs with no hump, joined the two ends, or a few rounds had run. The lowest hops found are given, with each sort of end in turn. Rates are from harmonic transition-state theory with quantum modes and no thermal expansion, times Skodje and Truhlar's tunnelling factor for a parabolic barrier. A prefactor is one saddle's rate divided by exp(−barrier/kT), so it includes the zero-point energy, which the barrier leaves out. Every method's rate has r²SCAN's prefactor, in which any other mode within 15 cm⁻¹ of zero counts as 15. The modes are the whole cell's, at the lower cutoff. Structures and charges are r²SCAN's. In, Ga and Zn count as bonded to O within 2.65, 2.35 and 2.5 Å, and to H within 2.45, 2.2 and 2.25. A bond to O is broken or made if it passes that by 0.15 Å on both sides. Coordinates are in Å from the O, the vacant site, the H or the middle of two H.", "film's_making": "The film is modelled by 8 cubic, periodic and stoichiometric cells of 168 atoms, with no surface and no hydrogen of their own. A learned potential cooled each from a melt, at 30 K/ps from 1,900 to 700 K, at no pressure. Most compositions were cooled more slowly, but those like this one then tend to crystallise. r²SCAN relaxed the cells to zero pressure, though a cube keeps a shear stress of about 1 GPa, and aged them: it put a vacancy (neutral, and +2) or a proton at each O, or a hydride beside each metal atom, relaxed, undid that and relaxed again, and kept any form that was over 0.04 eV lower with no O–O or metal–metal bond. A wider search can still find lower ones. A sputtered or ALD film isn't made so, and its structure may differ.", "known_errors": "At 34 sites r²SCAN's search was repeated with twice the effort and another seed. Of their 50 lowest barriers, 37 stayed within 0.05 eV. The rest moved by a median of 24%, and three several-fold, mostly as the defect began in another form. At the full cutoff and with opposite finite differences, 12 hops' r²SCAN prefactors moved by 0.08 of a decade (root mean square; 20%), but the harmonic approximation itself wasn't tested. Converged again in cells eight times as large, in r²SCAN at the lower cutoff, 61 barriers moved by 0.10 eV (root mean square; 12% of their mean), and most where the defect rearranges the film widely. Nine more had saddles whose filled level lay over r²SCAN's conduction edge or within 0.3 eV of it, and at least four of those ionised. Even with their electrons kept at the defect, the nine fell by 25% on average (17% in HSE06 at those structures), and two by over 75%. At the same structures, 31 r²SCAN barriers differed in VASP by 0.05 eV (root mean square; 6%). Against the RPA at the same structures, 36 barriers of defects with H were on average 12% lower in r²SCAN, and 7 to 8% in HSE06 and DD-PBE0, while HISS's scattered by 12%. For 24 of bare vacancies, the root mean square difference was 5% in HSE06 and DD-PBE0, 10% in r²SCAN and 14% in HISS.", "lab_check": "We found no measured barrier or rate that is known to be this defect's, so these values are unchecked. Models of films' anneals and transistors' drift that were built on like calculations have missed their tests against measurements.", "cell": {"atoms": "In48 Zn24 O96", "side_Å": 13.02, "film's_density_g/cm³": 6.48}, "site": "cell 4, site 82 (In2Zn2), an O that was chosen at random, apart from its cell's others", "charges": [{"charge": "+1", "start": {"vacant_O_site_in_the_perfect_film": {"its_metals_(and_how_many_O_each_has)": "Zn at 2.07 Å (4 O), Zn at 2.10 Å (5 O), In at 2.17 Å (6 O), In at 2.32 Å (6 O)", "Bader_charge_e": -1.29, "electron's_potential_energy_over_the_mean_at_O_eV": 0.24}, "hydrogen_is": "H on metal", "hydrogen": [{"nearest_O_Å": 2.621, "its_metals": "In at 1.86 Å (5 O), Zn at 2.14 Å (4 O)", "Bader_charge_e": -0.46}]}, "search": "36 relaxations at neighbouring places, 9 NEBs and 10 saddles", "ionising": "It can give electrons to the conduction band, as it becomes a hydroxyl. In r²SCAN the lowest such way found has its top 1.09 eV over the start. That is only an upper bound, and has no rate, since the band lies well over its true edge at this k-point. That way is lower than any hop that was found at this charge, so in r²SCAN it would probably ionise first.", "hops": [{"hop": "H moves among the metals", "saddles_on_the_way": 1, "H_moves_Å": [3.3], "film's_change": {"furthest_move": "Zn by 0.70 Å", "move_over_0.5_Å": "1 Zn and 2 O", "bonds_broken": "2 In–O and 4 Zn–O", "bonds_made": "2 Zn–O"}, "saddle": {"its_unstable_mode_moves_most": "H", "hydrogen": [{"nearest_O_Å": 2.385, "its_metals": "Zn at 1.66 Å (4 O)", "Bader_charge_e": -0.42}], "atoms_within_3.5_Å_of_the_moving_H_xyz": "H 0.00 0.00 0.00; Zn 1.14 0.63 -1.03; Zn -0.94 1.29 1.74; O 0.16 -0.30 2.36; O 0.02 -0.96 -2.46; O 2.21 1.36 0.54; In -0.16 -2.25 1.62; Zn -1.77 1.79 -1.20; O -0.03 1.91 -2.04; Zn 2.06 0.10 2.00; O -1.93 -2.10 0.42; O -1.74 2.63 0.58; Zn -3.18 -0.74 0.00; O -2.83 0.22 -1.65; In 0.14 -2.87 -1.79; Zn 1.31 2.95 1.17", "imaginary_wavenumber_cm⁻¹": 307}, "end": {"hydrogen_is": "H on metal", "hydrogen": [{"nearest_O_Å": 2.445, "its_metals": "Zn at 1.68 Å (4 O), Zn at 1.70 Å (3 O)", "Bader_charge_e": -0.42}]}, "end_over_the_start_eV": {"r²SCAN": 0.81, "HSE06": 0.72, "DD-PBE0": 0.72, "HISS": 0.53, "HSE06, relaxed": 0.72}, "barrier_eV": {"r²SCAN": 1.15, "HSE06": 1.17, "DD-PBE0": 1.17, "HISS": 1.14, "HSE06, relaxed": 1.14}, "barrier's_range_across_methods": {"eV": 0.03, "percent_of_their_mean": 3}, "zero-point_change_eV": 0.02, "rates": {"100 °C": {"prefactor_THz": 12.0, "log10_of_the_rate_per_second": {"r²SCAN": -2.5, "HSE06": -2.7, "DD-PBE0": -2.7, "HISS": -2.3, "HSE06, relaxed": -2.3}, "range_in_decades": 0.4, "H's_rate_over_D's": 1.3}, "250 °C": {"prefactor_THz": 14.0, "log10_of_the_rate_per_second": {"r²SCAN": 2.0, "HSE06": 1.9, "DD-PBE0": 1.9, "HISS": 2.2, "HSE06, relaxed": 2.2}, "range_in_decades": 0.3, "H's_rate_over_D's": 1.3}, "400 °C": {"prefactor_THz": 15.0, "log10_of_the_rate_per_second": {"r²SCAN": 4.6, "HSE06": 4.5, "DD-PBE0": 4.4, "HISS": 4.7, "HSE06, relaxed": 4.6}, "range_in_decades": 0.2, "H's_rate_over_D's": 1.3}}}, {"hop": "H moves among the metals", "saddles_on_the_way": 2, "H_moves_Å": [3.38], "film's_change": {"furthest_move": "O by 1.67 Å", "move_over_0.5_Å": "2 O and 1 Zn", "bonds_broken": "2 In–O and 1 Zn–O", "bonds_made": "1 In–O and 1 Zn–O"}, "saddle": {"its_unstable_mode_moves_most": "H", "hydrogen": [{"nearest_O_Å": 2.414, "its_metals": "In at 1.77 Å (4 O), In at 2.26 Å (6 O)", "Bader_charge_e": -0.39}], "atoms_within_3.5_Å_of_the_moving_H_xyz": "H 0.00 0.00 0.00; In -1.51 0.43 -0.81; In 1.83 1.24 0.50; O 1.74 -1.09 1.27; O -0.11 2.53 0.57; O 2.33 0.61 -1.49; Zn 1.50 -0.99 -2.24; O -1.72 -1.35 -1.92; O 1.17 -2.58 -1.18; O -2.96 -0.15 0.77; Zn -1.55 2.06 1.77; In 0.73 -3.03 0.80; O -1.27 2.19 -2.11; O 1.72 1.21 2.68; O -1.39 -3.11 0.30; In 1.05 -0.86 3.21; O 0.35 -0.11 -3.47", "imaginary_wavenumber_cm⁻¹": 36}, "end": {"hydrogen_is": "H on metal", "hydrogen": [{"nearest_O_Å": 2.638, "its_metals": "In at 1.88 Å (5 O), In at 1.89 Å (5 O)", "Bader_charge_e": -0.43}]}, "end_over_the_start_eV": {"r²SCAN": 0.96, "HSE06": 1.03, "DD-PBE0": 1.04, "HISS": 1.03, "HSE06, relaxed": 1.02}, "barrier_eV": {"r²SCAN": 1.33, "HSE06": 1.36, "DD-PBE0": 1.35, "HISS": 1.39, "HSE06, relaxed": 1.36}, "barrier's_range_across_methods": {"eV": 0.06, "percent_of_their_mean": 4}, "zero-point_change_eV": 0.0, "rates": {"100 °C": {"prefactor_THz": 33.0, "log10_of_the_rate_per_second": {"r²SCAN": -4.4, "HSE06": -4.8, "DD-PBE0": -4.7, "HISS": -5.2, "HSE06, relaxed": -4.9}, "range_in_decades": 0.8, "H's_rate_over_D's": 0.9}, "250 °C": {"prefactor_THz": 39.0, "log10_of_the_rate_per_second": {"r²SCAN": 0.8, "HSE06": 0.5, "DD-PBE0": 0.6, "HISS": 0.2, "HSE06, relaxed": 0.5}, "range_in_decades": 0.6, "H's_rate_over_D's": 0.9}, "400 °C": {"prefactor_THz": 43.0, "log10_of_the_rate_per_second": {"r²SCAN": 3.7, "HSE06": 3.5, "DD-PBE0": 3.5, "HISS": 3.2, "HSE06, relaxed": 3.4}, "range_in_decades": 0.4, "H's_rate_over_D's": 1.0}}}, {"hop": "H moves among the metals", "saddles_on_the_way": 1, "H_moves_Å": [3.56], "film's_change": {"furthest_move": "O by 0.70 Å", "move_over_0.5_Å": "1 O", "bonds_broken": "1 In–O and 1 Zn–O", "bonds_made": "2 In–O and 1 Zn–O"}, "saddle": {"its_unstable_mode_moves_most": "H", "hydrogen": [{"nearest_O_Å": 2.209, "its_metals": "Zn at 1.78 Å (5 O), In at 1.89 Å (5 O)", "Bader_charge_e": -0.33}], "atoms_within_3.5_Å_of_the_moving_H_xyz": "H 0.00 0.00 0.00; Zn 1.24 -0.12 1.27; In 0.76 1.14 -1.30; O 0.25 1.98 0.95; O 0.04 -1.05 -1.96; O -2.04 -0.32 1.52; O 1.33 -2.11 0.83; O 2.55 0.05 -0.84; In -0.73 -2.10 1.88; In 1.85 -1.99 -1.26; O 0.25 -0.60 3.00; O -2.75 -0.67 -1.34; In -1.51 -2.40 -1.41; In -0.80 1.37 2.89; O 2.66 0.92 2.06", "imaginary_wavenumber_cm⁻¹": 133}, "end": {"hydrogen_is": "H on metal", "hydrogen": [{"nearest_O_Å": 2.358, "its_metals": "Zn at 1.64 Å (4 O), In at 1.96 Å (6 O)", "Bader_charge_e": -0.4}]}, "end_over_the_start_eV": {"r²SCAN": 1.33, "HSE06": 1.29, "DD-PBE0": 1.29, "HISS": 1.25}, "barrier_eV": {"r²SCAN": 2.04, "HSE06": 2.05, "DD-PBE0": 2.05, "HISS": 2.16, "HSE06, relaxed": 2.05}, "barrier's_range_across_methods": {"eV": 0.11, "percent_of_their_mean": 6}, "zero-point_change_eV": 0.0, "rates": {"100 °C": {"prefactor_THz": 31.0, "log10_of_the_rate_per_second": {"r²SCAN": -14.1, "HSE06": -14.2, "DD-PBE0": -14.3, "HISS": -15.6, "HSE06, relaxed": -14.2}, "range_in_decades": 1.6, "H's_rate_over_D's": 0.9}, "250 °C": {"prefactor_THz": 35.0, "log10_of_the_rate_per_second": {"r²SCAN": -6.1, "HSE06": -6.2, "DD-PBE0": -6.2, "HISS": -7.2, "HSE06, relaxed": -6.2}, "range_in_decades": 1.1, "H's_rate_over_D's": 1.0}, "400 °C": {"prefactor_THz": 38.0, "log10_of_the_rate_per_second": {"r²SCAN": -1.7, "HSE06": -1.8, "DD-PBE0": -1.8, "HISS": -2.6, "HSE06, relaxed": -1.8}, "range_in_decades": 0.9, "H's_rate_over_D's": 1.0}}, "notes": ["At the end, relaxing in HSE06 led to another structure, with a move of 0.7 Å, so that has no value."]}]}], "note_on_the_runs": "A run of rough relaxations has up to four, with the time of all and the steps of the longest.", "run_times": ["rough r²SCAN relaxations of a search, in our DFT code, 7 runs (168 atoms): 276 to 583 s each on 8 vCPUs (AMD EPYC).", "rough r²SCAN relaxations of a search, in our DFT code, 2 runs (168 atoms): 451 to 463 s each on 4 vCPUs (AMD EPYC).", "rough r²SCAN bands, with their saddles and descents, in our DFT code, 9 runs (168 atoms): 317 to 1,324 s each on 8 vCPUs (AMD EPYC).", "r²SCAN saddle search and single point, in our DFT code, 4 runs (168 atoms): 197 to 218 s each on 8 vCPUs (AMD EPYC).", "single points in HSE06, DD-PBE0, HISS, with the search for lower states, in our DFT code, 5 runs (168 atoms): 37 to 96 s each on one H200.", "HSE06 saddle search and single point, in our DFT code, 3 runs (168 atoms): 30 to 42 s each on one H200.", "r²SCAN relaxation and single point, in our DFT code, 3 runs (168 atoms): 151 to 158 s each on 8 vCPUs (AMD EPYC).", "single points in HSE06, DD-PBE0, HISS, with the search for lower states, in our DFT code (168 atoms): 45 s on one H100.", "HSE06 relaxation and single point, in our DFT code, 3 runs (168 atoms): 21 to 32 s each on one H200.", "the whole cell's rough r²SCAN force constants, by finite differences, in our DFT code, 3 runs (168 atoms): 177 to 188 s each on one H200.", "the whole cell's rough r²SCAN force constants, by finite differences, in our DFT code (168 atoms): 207 s on one H100."]}